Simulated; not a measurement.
{"series": "Pairs of Sb on a site of Ge with a defect on a site of Ge in rutile GeO2, at the charge 0", "what_changes": "the partner", "about": "These values are gathered from the members' own records, and the series may have further members that aren't given here. A pair of members is compared in the methods that have both. The methods disagree on it if two put it in opposite orders, each by more than any stated margin, and it's otherwise too close to tell if one is within that margin. Signs are counted likewise. A percentage is null where the mean size is within the margin. Agreement between methods doesn't show that they're right.", "quantities": [{"quantity": "the relaxation volume, in Å³", "methods_and_checks": ["Plane-wave PAW DFT, from supercells' stresses, with each method on its own lattice. Against measurements, and as a share of their mean size, HSE06 missed the volumes of 12 dopants in Si, Ge, GaAs and diamond by 20% on average, the pressure shifts of 16 levels in Si, Ge, GaAs and InP by 19%, and the traceless dipoles of 6 defects in Si and diamond by 26%, with every clear sign right. Most of those levels' shifts are largely the band's own. No other host was checked, and so no oxide or nitride."], "members": [{"member": "Al on a site of Ge", "HSE06": 5.6, "DD-r²SCAN": 5.6, "r²SCAN": 5.7}, {"member": "As on a site of Ge", "HSE06": 17.2, "DD-r²SCAN": 16.9, "r²SCAN": 17.6}, {"member": "Ga on a site of Ge", "HSE06": 9.0, "DD-r²SCAN": 8.8, "r²SCAN": 9.0}], "agreement": {"margin": 0.7, "all methods": {"on_each_member's_sign": {"agree": 3, "disagree": 0}, "on_each_pair's_order": {"agree": 3, "disagree": 0}}, "DD-r²SCAN against HSE06": {"on_each_member's_sign": {"agree": 3, "disagree": 0}, "on_each_pair's_order": {"agree": 3, "disagree": 0}, "mean_difference": -0.167, "mean_absolute_difference_as_percent_of_the_mean_size": 1.6, "mean_absolute_difference_in_changes_between_members_as_percent_of_their_mean_size": 2.6}, "r²SCAN against HSE06": {"on_each_member's_sign": {"agree": 3, "disagree": 0}, "on_each_pair's_order": {"agree": 3, "disagree": 0}, "mean_difference": 0.167, "mean_absolute_difference_as_percent_of_the_mean_size": 1.6, "mean_absolute_difference_in_changes_between_members_as_percent_of_their_mean_size": 3.4}}}]}